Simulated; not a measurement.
{"property": "energy of slip along a plane", "host": "AlN", "host_structure": "wurtzite", "slip": "slip by 1/3[-1 -1 2 3] on (1 1 -2 2)", "series": ["The slip by 1/3[-1 -1 2 3] on (1 1 -2 2) in wurtzite crystals", "Slip in wurtzite AlN"], "definition": "It's the generalised stacking-fault energy: the excess over the perfect crystal, for each unit of area, as the crystal above a plane slips on that below. Its highest value is the unstable fault energy, and isn't a dislocation's Peierls barrier. On the straight path the atoms and the cell relax only along the normal. On the free path they also relax sideways, at right angles to the vector. No atom relaxes along the vector, and the plane keeps its smallest cell, so a lower route may exist. Where the plane has unlike gaps between its layers of atoms, the curve is for one of them, which the structure shows.", "method": "r²SCAN, with plane waves and PAW, in a leaning periodic cell of 68 atoms with no vacuum, and one slip plane in its 22 Å. The learned potential PET-MAD mapped 187 shifts, up to 2.0 Å to either side of the straight path. Its lowest route gave the free path's starts. The plane waves faded out smoothly about a cutoff of 510 eV, with Gaussian smearing of 0.05 eV, and energies are taken to zero width. It was relaxed on 5×5×1 (generalised) k-points, and its energy is on 9×8×1 (generalised). The DFT code's search for lower electronic states ran on each final structure, and included magnetic ones. HSE06, PBEsol and LDA repeated the highest points as single points on r²SCAN's structures, at 480, 480 and 480 eV. The structures were scaled by 1.002 for PBEsol and 0.994 for LDA, which brings the pure host to that functional's own volume. HSE06 took the coarser mesh, and its energies add r²SCAN's change from that to the finer one. There is no spin–orbit coupling, and no vibration or temperature. Neighbours are listed out to 2.30 Å, or to 1.22 times the nearest one's distance if that is more.", "known_errors": "The energy of slip hasn't been checked against measurements. Cells half as long again moved six curves' tops by 0.3% on average. A search on a wider grid, with about four times the points, found no lower unbroken path for any of 20 curves drawn at random.", "geometry_r2SCAN": {"vector_in_the_printed_cells_ang": [0.0, 5.869, 0.0], "its_length_ang": 5.869, "gap_between_the_atomic_planes_ang": 1.006}, "straight_path": {"highest_energy_mJ_per_m2": {"r2SCAN": 3942, "HSE06": 3964, "PBEsol": 3720, "LDA": 3898}, "agreement": "The methods agree on the sign. They span 244, or 6% of their mean size.", "its_share_of_the_vector": 0.73, "steepest_slope_r2SCAN_GPa": 44.7, "curve_r2SCAN": {"share_of_the_vector": [0.062, 0.125, 0.188, 0.25, 0.312, 0.375, 0.438, 0.5, 0.562, 0.625, 0.688, 0.73, 0.75, 0.812, 0.875, 0.938], "energy_mJ_per_m2": [730, 1839, 2671, 3054, 2869, 2154, 1501, 1826, 2675, 3394, 3841, 3942, 3921, 3527, 2507, 935], "restoring_stress_GPa": [30.75, 27.49, 17.2, 3.1, -13.2, -23.16, -6.81, 20.92, 22.49, 16.3, 7.64, 0.2, -3.72, -18.54, -37.25, -43.14], "expansion_along_the_normal_ang": [0.09, 0.22, 0.31, 0.35, 0.3, 0.21, 0.14, 0.18, 0.3, 0.41, 0.48, 0.5, 0.5, 0.43, 0.27, 0.08], "gap_on_the_mesh_eV": [4.69, 3.36, 2.48, 2.17, 2.39, 3.24, 4.23, 3.93, 2.78, 1.89, 1.62, 1.75, 1.87, 2.42, 3.33, 4.66], "shortest_distance_across_the_plane_ang": ["Al–N 1.75", "Al–N 1.72", "Al–N 1.72", "Al–N 1.73", "Al–N 1.74", "Al–N 1.77", "Al–N 1.90", "Al–N 1.81", "Al–N 1.75", "Al–N 1.73", "Al–N 1.72", "Al–N 1.71", "Al–N 1.71", "Al–N 1.70", "Al–N 1.69", "Al–N 1.72"]}, "at_the_highest_point_r2SCAN": {"on_the_coarser_mesh_mJ_per_m2": 3942, "nearest_inequivalent_atoms": [{"element": "Al", "height_ang": -2.04, "neighbours_ang": "1 N at 1.862, 1 N at 1.874, 1 N at 1.897, 1 N at 1.923", "bader_charge_e": 2.5}, {"element": "N", "height_ang": -1.09, "neighbours_ang": "1 Al at 1.862, 2 Al at 1.875", "bader_charge_e": -2.47}, {"element": "Al", "height_ang": -0.86, "neighbours_ang": "1 N at 1.714, 1 N at 1.817, 1 N at 1.876", "bader_charge_e": 2.39}, {"element": "N", "height_ang": 0.86, "neighbours_ang": "1 Al at 1.714, 1 Al at 1.787, 1 Al at 1.870", "bader_charge_e": -2.39}, {"element": "Al", "height_ang": 1.02, "neighbours_ang": "1 N at 1.870, 1 N at 1.875, 1 N at 1.887", "bader_charge_e": 2.47}, {"element": "N", "height_ang": 2.0, "neighbours_ang": "1 Al at 1.875, 1 Al at 1.887, 1 Al at 1.898, 1 Al at 1.914", "bader_charge_e": -2.5}], "cell_ang": [[5.382, 0.0, 0.0], [0.0, 5.869, 0.0], [-2.691, 2.04, 22.911]], "atoms_ang": ["N 0.897 0.780 0.626", "N 1.794 3.714 0.626", "Al 3.588 4.214 0.931", "Al 4.485 1.280 0.931", "N 3.588 5.826 1.947", "N 4.485 2.892 1.947", "Al 0.897 3.392 2.246", "Al 1.794 0.457 2.246", "N 0.897 5.004 3.262", "N 1.794 2.069 3.262", "Al 3.588 2.569 3.570", "Al 4.485 5.504 3.570", "N 3.588 4.181 4.584", "N 4.485 1.247 4.584", "Al 0.897 1.747 4.879", "Al 1.794 4.681 4.879", "N 0.897 3.359 5.898", "N 1.794 6.293 5.898", "Al 3.588 0.924 6.216", "Al 4.485 3.859 6.216", "N 3.588 2.536 7.222", "N 4.485 5.471 7.222", "Al 0.897 5.971 7.499", "Al 1.794 3.036 7.499", "N 0.897 1.714 8.531", "N 1.794 4.648 8.531", "Al 3.588 5.148 8.893", "Al -0.897 2.214 8.893", "N 3.588 0.891 9.849", "N -0.897 3.826 9.849", "Al 0.897 4.326 10.078", "Al 1.794 1.391 10.078", "N 0.897 4.353 11.792", "N 1.794 1.419 11.792", "Al 3.588 1.919 11.958", "Al -0.897 4.853 11.958", "N 3.588 3.531 12.940", "N -0.897 6.465 12.940", "Al 0.897 6.965 13.304", "Al 1.794 4.031 13.304", "N 0.897 2.708 14.336", "N 1.794 5.643 14.336", "Al 3.588 6.143 14.599", "Al -0.897 3.208 14.599", "N -1.794 1.886 15.611", "N -0.897 4.820 15.611", "Al 0.897 5.320 15.939", "Al 1.794 2.386 15.939", "N 0.897 6.932 16.955", "N 1.794 3.998 16.955", "Al -1.794 4.498 17.242", "Al -0.897 1.563 17.242", "N -1.794 6.110 18.259", "N -0.897 3.175 18.259", "Al 0.897 3.675 18.571", "Al 1.794 6.610 18.571", "N 0.897 5.287 19.585", "N 1.794 2.353 19.585", "Al -1.794 2.853 19.883", "Al -0.897 5.787 19.883", "N -1.794 4.465 20.899", "N -0.897 7.399 20.899", "Al 0.897 2.030 21.205", "Al 1.794 4.965 21.205", "N 0.897 3.642 22.220", "N 1.794 6.577 22.220", "Al -1.794 7.077 22.521", "Al -0.897 4.142 22.521"]}}, "free_path": {"highest_energy_mJ_per_m2": {"r2SCAN": 3796, "HSE06": 3808, "PBEsol": 3606, "LDA": 3784}, "agreement": "The methods agree on the sign. They span 202, or 5% of their mean size.", "its_share_of_the_vector": 0.73, "curve_r2SCAN": {"share_of_the_vector": [0.062, 0.125, 0.188, 0.25, 0.312, 0.375, 0.438, 0.5, 0.562, 0.625, 0.688, 0.73, 0.75, 0.812, 0.875, 0.938], "energy_mJ_per_m2": [678, 1743, 2581, 2987, 2831, 2126, 1338, 1535, 2556, 3310, 3720, 3796, 3771, 3410, 2452, 923], "restoring_stress_GPa": [28.84, 27.07, 17.75, 3.77, -12.4, -23.99, -13.61, 24.33, 25.54, 15.8, 6.42, -0.41, -3.77, -16.86, -35.78, -42.65], "expansion_along_the_normal_ang": [0.07, 0.19, 0.28, 0.33, 0.3, 0.22, 0.16, 0.19, 0.31, 0.41, 0.48, 0.51, 0.51, 0.43, 0.26, 0.09], "move_to_the_side_ang": [0.0, 0.0, 0.0, 0.0, 0.0, 0.0, 0.0, 0.0, 0.0, 0.0, 0.0, 0.0, 0.0, 0.0, 0.0, 0.0], "gap_on_the_mesh_eV": [4.82, 3.61, 2.73, 2.4, 2.6, 3.37, 4.41, 4.22, 2.77, 1.89, 1.86, 2.1, 2.24, 2.66, 3.34, 4.63], "shortest_distance_across_the_plane_ang": ["Al–N 1.77", "Al–N 1.75", "Al–N 1.74", "Al–N 1.74", "Al–N 1.75", "Al–N 1.76", "Al–N 1.82", "Al–N 1.78", "Al–N 1.73", "Al–N 1.73", "Al–N 1.72", "Al–N 1.72", "Al–N 1.72", "Al–N 1.71", "Al–N 1.70", "Al–N 1.72"]}, "at_the_highest_point_r2SCAN": {"on_the_coarser_mesh_mJ_per_m2": 3796, "nearest_inequivalent_atoms": [{"element": "Al", "height_ang": -2.02, "neighbours_ang": "1 N at 1.825, 1 N at 1.879, 2 N at 1.915", "bader_charge_e": 2.5}, {"element": "N", "height_ang": -1.06, "neighbours_ang": "2 Al at 1.826, 1 Al at 1.879", "bader_charge_e": -2.47}, {"element": "Al", "height_ang": -0.86, "neighbours_ang": "1 N at 1.723, 1 N at 1.827, 1 N at 1.838", "bader_charge_e": 2.42}, {"element": "N", "height_ang": 0.86, "neighbours_ang": "1 Al at 1.723, 1 Al at 1.796, 1 Al at 1.828", "bader_charge_e": -2.41}, {"element": "Al", "height_ang": 1.11, "neighbours_ang": "1 N at 1.828, 2 N at 1.872", "bader_charge_e": 2.47}, {"element": "N", "height_ang": 2.06, "neighbours_ang": "2 Al at 1.872, 2 Al at 1.905", "bader_charge_e": -2.5}], "cell_ang": [[5.382, 0.0, 0.0], [0.0, 5.869, 0.0], [-2.691, 2.04, 22.915]], "atoms_ang": ["N 0.894 0.780 0.628", "N 1.791 3.714 0.628", "Al 3.585 4.214 0.932", "Al 4.482 1.280 0.932", "N 3.585 5.826 1.947", "N 4.481 2.892 1.947", "Al 0.893 3.392 2.249", "Al 1.791 0.457 2.249", "N 0.894 5.004 3.265", "N 1.790 2.069 3.265", "Al 3.585 2.569 3.570", "Al 4.481 5.504 3.570", "N 3.586 4.181 4.583", "N 4.480 1.247 4.583", "Al 0.891 1.747 4.884", "Al 1.793 4.681 4.884", "N 0.898 3.359 5.904", "N 1.787 6.293 5.904", "Al 3.585 0.924 6.212", "Al 4.481 3.859 6.212", "N 3.596 2.536 7.218", "N 4.471 5.471 7.218", "Al 0.873 5.971 7.507", "Al 1.811 3.036 7.507", "N 0.913 1.714 8.548", "N 1.771 4.648 8.548", "Al 3.586 5.148 8.888", "Al -0.901 2.214 8.888", "N 3.669 0.891 9.849", "N -0.985 3.826 9.849", "Al 0.761 4.326 10.049", "Al 1.924 1.391 10.049", "N 0.899 4.353 11.767", "N 1.785 1.419 11.767", "Al 3.525 1.919 12.019", "Al -0.841 4.853 12.019", "N 3.613 3.531 12.965", "N -0.928 6.465 12.965", "Al 0.882 6.965 13.285", "Al 1.803 4.031 13.285", "N 0.901 2.708 14.327", "N 1.784 5.643 14.327", "Al 3.564 6.143 14.620", "Al -0.879 3.208 14.620", "N -1.792 1.886 15.623", "N -0.906 4.820 15.623", "Al 0.893 5.320 15.938", "Al 1.791 2.386 15.938", "N 0.894 6.932 16.956", "N 1.790 3.998 16.956", "Al -1.799 4.498 17.252", "Al -0.898 1.563 17.252", "N -1.796 6.110 18.266", "N -0.901 3.175 18.266", "Al 0.894 3.675 18.575", "Al 1.791 6.610 18.575", "N 0.894 5.287 19.589", "N 1.791 2.353 19.589", "Al -1.797 2.853 19.890", "Al -0.900 5.787 19.890", "N -1.797 4.465 20.905", "N -0.900 7.399 20.905", "Al 0.894 2.030 21.210", "Al 1.791 4.965 21.210", "N 0.894 3.642 22.225", "N 1.791 6.577 22.225", "Al -1.797 7.077 22.528", "Al -0.900 4.142 22.528"]}}, "perfect_crystal_r2SCAN": {"space_group": "P6_3mc (186)", "unstrained_cell_to_which_the_indices_refer": {"a_ang": 3.107, "b_ang": 3.107, "c_ang": 4.979, "alpha": 90.0, "beta": 90.0, "gamma": 120.0}, "bulk_modulus_at_fixed_shape_and_sites_GPa": 211, "unstrained_gap_eV": 4.91, "atoms": [{"element": "N", "neighbours_ang": "3 Al at 1.888, 1 Al at 1.900", "bader_charge_e": -2.5}, {"element": "Al", "neighbours_ang": "3 N at 1.888, 1 N at 1.900", "bader_charge_e": 2.5}]}, "run_times": ["r²SCAN relaxation of the perfect crystal, in the DFT code (4 atoms): 10 s on 8 vCPUs (AMD EPYC).", "a search of paths of slip on the learned potential PET-MAD (40 atoms): 81 s on 16 vCPUs (AMD EPYC).", "r²SCAN single points of the perfect crystal, in the DFT code (68 atoms): 159 s on 8 vCPUs (AMD EPYC).", "r²SCAN relaxations and single points along a slip, in the DFT code, 32 runs (68 atoms): 74 to 416 s each on 16 vCPUs (AMD EPYC, AMD EPYC 9755, AMD EPYC 9R45, Intel Xeon, Intel Xeon 6975P-C).", "HSE06 single points on r²SCAN's structures, in the DFT code (68 atoms): 1,017 s on 16 vCPUs (AMD EPYC 9755).", "PBEsol search for the perfect crystal's volume, in the DFT code (4 atoms): 4 s on 8 vCPUs (AMD EPYC).", "PBEsol single points on r²SCAN's structures, in the DFT code (68 atoms): 213 s on 16 vCPUs (Intel Xeon).", "LDA search for the perfect crystal's volume, in the DFT code (4 atoms): 4 s on 8 vCPUs (AMD EPYC).", "LDA single points on r²SCAN's structures, in the DFT code (68 atoms): 146 s on 16 vCPUs (AMD EPYC)."]}